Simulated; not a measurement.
{"formula": "RaPtH6", "space_group": "R-3m", "property": "orbital make-up of the electronic states", "method": {"name": "r²SCAN, with Löwdin's projections of the states", "program": "our DFT code", "known_error": "In our tests on 61 crystals, our DFT code and VASP agreed within 0.05 eV on a centre and 1 point on a share nine times in ten, but another choice of orbitals often changes a share by 10 to 60% of itself, and typically moves a centre by 0.1 eV, or by 0.3 for an early metal's d and 0.7 for a metal's p."}, "notes": ["Our DFT code projects the states on free atoms' orbitals, made orthogonal by Löwdin's method, and our own script averages over energy, so counts and shares are approximate.", "A shell's centre is the mean energy of the middle 80% of its filled states, over all its element's atoms, and its marks are the means around their 10% and 90% points. Its count includes its share of the bonds, so a formally empty shell has one too.", "Energies are from the valence-band top, and states are counted down to −12 eV. A shell may have gaps between its marks, so its centre is a mean and needn't be a level. Weight in a distant band can pull a mark far out, and the centre too.", "The shares of the highest filled and the lowest empty state are means over any states that are degenerate with them. Those within 0.3 eV can differ, since a flatter band nearby can outweigh that state.", "The rest of the states lies in shells that aren't named, such as most elements' outer s, or in no orbital, as between the atoms. Most metals' empty p shells aren't projected on, so their neighbours' counts and shares take in part of that weight.", "The empty d shell of Ra is projected on for the shares, and not for the counts.", "The d shell of Ra is wide enough to take in part of the neighbours' states, so its weight in the filled states can be too high.", "These states are calculated without spin–orbit coupling, which would split Pt 5d.", "The remaining notes are on the crystal's structure and ground state.", "Nearly all the compounds of Ra from which the hull is built are copies of like elements' compounds, so a missing competing phase is likelier than usual.", "The gap in r²SCAN is typically 20 to 30% too narrow, by our tests.", "With spin–orbit coupling a gap in r²SCAN is usually too narrow, so it needn't be nearer the real one than the gap without."], "values": {"filled_shells": {"Pt 5d": {"electrons_per_atom": 8.8, "centre_eV": -2.33, "lower_mark_eV": -4.7, "upper_mark_eV": -1.3}, "H 1s": {"electrons_per_atom": 1.3, "centre_eV": -1.99, "lower_mark_eV": -5.4, "upper_mark_eV": -0.3}}, "shares_within_0.3_eV_of_the_valence_band_top_percent": {"H 1s": 85, "Ra 6d": 8, "Pt 5d": 2, "the rest": 5}, "shares_within_0.3_eV_of_the_conduction_band_bottom_percent": {"Ra 6d": 56, "Pt 5d": 24, "H 1s": 19, "the rest": 2}, "shares_of_the_highest_filled_state_percent": {"H 1s": 95, "the rest": 5}, "shares_of_the_lowest_empty_state_percent": {"Ra 6d": 58, "Pt 5d": 25, "H 1s": 15, "the rest": 1}}, "structure": {"cell": {"a": 5.232, "c": 13.031}, "sites": [["Ra", "3a", 0, 0, 0], ["Pt", "3b", 0, 0, 0.5], ["H", "18h", 0.1498, 0.8502, 0.4302]], "relaxed_in": "r²SCAN", "starting_structure": "a guess, made by putting other elements into another crystal's structure, with its cell estimated from like compounds, by learned potentials and a fit to DFT's volumes"}, "ground_state": {"method": "r²SCAN", "program": "our DFT code", "energy_above_hull_meV_per_atom": 0, "magnetic_order": "none"}, "run_times": {"this_property": ["Our DFT code, r²SCAN single point with density of states, 2 runs (8 atoms, 6×6×6 k-mesh, 13×13×13 k-mesh for the density of states): 4 to 9 s each on 16 vCPUs.", "Of these, the runs added for the analysis of the shells (methods run: r²SCAN) used 2.4 vCPU-minutes.", "Of these, the runs added for the analysis of the band edges (methods run: r²SCAN) used 64 vCPU-seconds.", "A calculation may also rest on runs that weren't added for it."]}}